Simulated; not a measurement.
{"series": "Adsorption of NH3 on bixbyite In₂O₃(111)", "what_changes": "how the surface is ended", "about": "These values are gathered from the members' own records, and the series may have further members that aren't given here. A pair of members is compared in the methods that have both. The methods disagree on it if two put it in opposite orders, each by more than any stated margin, and it's otherwise too close to tell if one is within that margin. Signs are counted likewise. A percentage is null where the mean size is within the margin. Agreement between methods doesn't show that they're right.", "quantities": [{"quantity": "adsorption energy, in eV", "methods_and_checks": ["Plane-wave PAW DFT, with one adsorbate in a periodic slab's cell. A learned potential proposed the poses, r²SCAN+rVV10 relaxed the best, and the other functionals took its lowest structure, which they relaxed again on metals and left as it was elsewhere, so another form may be lower in them. Each value is for the lowest structure found in which the adsorbate stays whole, counted from the clean slab and the free adsorbate, and is negative for binding. A member that reacted in every start, or in effect in its lowest structure, is missing. Reactions weren't searched for and no barrier was calculated, so a member with no remark on a lower product may be only metastable too. Members can also differ in their cell, as each one's coverage shows, and unlike surfaces in their slab's thickness and in how fully they're ended."], "members": [{"member": "bare bixbyite In₂O₃(111)", "note": "0.6 per nm²; N bonded to the surface's In at 2.33 Å", "r²SCAN+rVV10": -1.1, "rev-vdW-DF2": -0.95, "RPBE-D3": -0.85, "HSE06-D3": -1.05, "ωB97M-V": -1.07}, {"member": "fluorinated bixbyite In₂O₃(111), with 3.4 bridging F per nm²", "note": "0.6 per nm²; N bonded to the surface's In at 2.29 Å, hydrogen-bonded; its class is unchecked against measurements", "r²SCAN+rVV10": -1.34, "rev-vdW-DF2": -1.19, "RPBE-D3": -1.05, "HSE06-D3": -1.32, "ωB97M-V": -1.3}, {"member": "fluorinated bixbyite In₂O₃(111), with 10.1 F per nm²", "note": "0.6 per nm²; N bonded to the surface's In at 2.20 Å, hydrogen-bonded, with 1 In–O bond of the slab opened; its class is unchecked against measurements", "r²SCAN+rVV10": -1.79, "rev-vdW-DF2": -1.63, "RPBE-D3": -1.5, "HSE06-D3": -1.77, "ωB97M-V": -1.82}, {"member": "hydroxylated bixbyite In₂O₃(111), with 3.4 bridging OH per nm²", "note": "0.6 per nm²; N bonded to the surface's In at 2.29 Å, hydrogen-bonded; its class is unchecked against measurements", "r²SCAN+rVV10": -1.12, "rev-vdW-DF2": -0.99, "RPBE-D3": -0.89, "HSE06-D3": -1.1, "ωB97M-V": -1.08}], "agreement": {"margin": 0.05, "all methods": {"on_each_member's_sign": {"agree": 4, "disagree": 0}, "on_each_pair's_order": {"agree": 5, "disagree": 0, "too_close_to_tell": 1}}, "rev-vdW-DF2 against r²SCAN+rVV10": {"on_each_member's_sign": {"agree": 4, "disagree": 0}, "on_each_pair's_order": {"agree": 5, "disagree": 0, "too_close_to_tell": 1}, "mean_difference": 0.148, "mean_absolute_difference_as_percent_of_the_mean_size": 11.0, "mean_absolute_difference_in_changes_between_members_as_percent_of_their_mean_size": 3.9}, "RPBE-D3 against r²SCAN+rVV10": {"on_each_member's_sign": {"agree": 4, "disagree": 0}, "on_each_pair's_order": {"agree": 5, "disagree": 0, "too_close_to_tell": 1}, "mean_difference": 0.265, "mean_absolute_difference_as_percent_of_the_mean_size": 19.8, "mean_absolute_difference_in_changes_between_members_as_percent_of_their_mean_size": 9.6}, "HSE06-D3 against r²SCAN+rVV10": {"on_each_member's_sign": {"agree": 4, "disagree": 0}, "on_each_pair's_order": {"agree": 5, "disagree": 0, "too_close_to_tell": 1}, "mean_difference": 0.0275, "mean_absolute_difference_as_percent_of_the_mean_size": 2.1, "mean_absolute_difference_in_changes_between_members_as_percent_of_their_mean_size": 3.9}, "ωB97M-V against r²SCAN+rVV10": {"on_each_member's_sign": {"agree": 4, "disagree": 0}, "on_each_pair's_order": {"agree": 5, "disagree": 0, "too_close_to_tell": 1}, "mean_difference": 0.02, "mean_absolute_difference_as_percent_of_the_mean_size": 2.6, "mean_absolute_difference_in_changes_between_members_as_percent_of_their_mean_size": 9.6}}}]}